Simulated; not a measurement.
{"formula": "Ti2Pd3Au", "space_group": "P4mm", "property": "Bader charges", "method": {"name": "r²SCAN, with Bader's analysis of the density", "program": "our DFT code", "known_error": "In our tests on over 100 crystals, our DFT code's and VASP's mean charges of an element differed by 0.01 e in the median, and by about 0.3 e at most, in perchlorates, where our DFT code's match a calculation with all the electrons."}, "notes": ["Sites are numbered by element in the order of the structure's list, and are given only where an element's atoms differ by 0.05 e or more.", "A Bader charge is not an oxidation state: in a salt it's usually smaller, and in an alloy it also counts how the atoms share the space.", "Our own script averages the atoms' charges, and gives any maximum of the density on a bond between two like atoms of a non-metal or metalloid to those atoms.", "Electrons between the atoms, as in an electride, count as an atom's unless the density has a maximum there.", "The values leave out spin–orbit coupling."], "structure": {"cell": {"a": 3.307, "c": 8.557}, "sites": [["Ti", "1a", 0, 0, 0], ["Ti", "1b", 0.5, 0.5, 0.4849], ["Pd", "1a", 0, 0, 0.3285], ["Pd", "1a", 0, 0, 0.6448], ["Pd", "1b", 0.5, 0.5, 0.1487], ["Au", "1b", 0.5, 0.5, 0.8274]], "relaxed_in": "r²SCAN", "starting_structure": "a guess, made by putting other elements into another crystal's structure, and relaxing or resizing it with learned potentials"}, "values": {"mean_charges_e": {"Ti": 1.57, "Pd": -0.76, "Au": -0.86}, "charges_of_unlike_sites_e": {"Pd1": -0.8, "Pd2": -0.69, "Pd3": -0.79}, "mean_basin_volumes_Å3": {"Ti": 9.6, "Pd": 18.0, "Au": 20.2}}, "ground_state": {"method": "r²SCAN", "program": "our DFT code", "energy_above_hull_meV_per_atom": 0, "magnetic_order": "none"}, "run_times": {"this_property": ["Our DFT code, r²SCAN single point with Bader charges (6 atoms, 968 k-points): 23 s on 4 vCPUs (AMD EPYC)."]}}